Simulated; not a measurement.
{"series": "Paramagnetic pairs with Y on a site of Al in α-Al₂O₃, at the charge +2", "what_changes": "its partner (a small v is a vacancy)", "about": "These values are gathered from the members' own records, and the series may have further members that aren't given here. A pair of members is compared in the methods that have both. The methods disagree on it if two put it in opposite orders, each by more than any stated margin, and it's otherwise too close to tell if one is within that margin. Signs are counted likewise. A percentage is null where the mean size is within the margin. Agreement between methods doesn't show that they're right.", "quantities": [{"quantity": "the principal hyperfine coupling of ²⁷Al, for the shell and along the axis where it's largest in HSE06, in MHz", "methods_and_checks": ["These are calculated by DFT in VASP, in HSE06, a dielectric-dependent PBE0, r²SCAN and PBEsol, all at HSE06's static structure, with no spin–orbit coupling. Even in the hybrids, a small isotropic part can be off by tens of per cent or more for that reason, as each record's tests on radicals show. Each cell has one k-point. For the same spin density a coupling goes as 1/S. Against measured couplings, HSE06's median error in size was 7% for nuclei other than transition-metal guests' own, which passed our check, and 39% for those, which missed it: d³ and d⁵ ions were too small, and the d⁷ and d⁸ ions of Co, Ni and Cu too large."], "members": [{"member": "C_Al, S = 1/2", "HSE06": -32.6, "DD-PBE0": -34.7, "r²SCAN": -26.6, "PBEsol": -20.8}, {"member": "Cl_O, S = 1/2", "HSE06": -18.6, "DD-PBE0": -19.6, "r²SCAN": -16.3, "PBEsol": -12.7}, {"member": "La_Al, S = 1", "HSE06": -9.35, "DD-PBE0": -10.2, "r²SCAN": -7.58, "PBEsol": -5.91}, {"member": "Mg_Al, S = 3/2", "HSE06": -9.21, "DD-PBE0": -9.61, "r²SCAN": -7.82, "PBEsol": -6.01}, {"member": "O_i, S = 1", "HSE06": 11.2, "DD-PBE0": 10.8, "r²SCAN": 11.1, "PBEsol": 12.9}, {"member": "Y_Al, S = 1", "HSE06": -10.1, "DD-PBE0": -10.7, "r²SCAN": -8.79, "PBEsol": -6.79}, {"member": "Zn_Al, S = 3/2", "note": "another state is close", "HSE06": -8.93, "DD-PBE0": -9.24, "r²SCAN": -7.57, "PBEsol": -6.31}], "agreement": {"margin": 1.0, "all methods": {"on_each_member's_sign": {"agree": 7, "disagree": 0}, "on_each_pair's_order": {"agree": 15, "disagree": 0, "too_close_to_tell": 6}}, "DD-PBE0 against HSE06": {"on_each_member's_sign": {"agree": 7, "disagree": 0}, "on_each_pair's_order": {"agree": 16, "disagree": 0, "too_close_to_tell": 5}, "mean_difference": -0.809, "mean_absolute_difference_as_percent_of_the_mean_size": 5.7, "mean_absolute_difference_in_changes_between_members_as_percent_of_their_mean_size": 4.6}, "r²SCAN against HSE06": {"on_each_member's_sign": {"agree": 7, "disagree": 0}, "on_each_pair's_order": {"agree": 16, "disagree": 0, "too_close_to_tell": 5}, "mean_difference": 2.0, "mean_absolute_difference_as_percent_of_the_mean_size": 14.2, "mean_absolute_difference_in_changes_between_members_as_percent_of_their_mean_size": 13.6}, "PBEsol against HSE06": {"on_each_member's_sign": {"agree": 7, "disagree": 0}, "on_each_pair's_order": {"agree": 15, "disagree": 0, "too_close_to_tell": 6}, "mean_difference": 4.57, "mean_absolute_difference_as_percent_of_the_mean_size": 32.0, "mean_absolute_difference_in_changes_between_members_as_percent_of_their_mean_size": 24.5}}}, {"quantity": "the principal hyperfine coupling of ¹⁷O, for the shell and along the axis where it's largest in HSE06, in MHz", "methods_and_checks": ["These are calculated by DFT in VASP, in HSE06, a dielectric-dependent PBE0, r²SCAN and PBEsol, all at HSE06's static structure, with no spin–orbit coupling. Even in the hybrids, a small isotropic part can be off by tens of per cent or more for that reason, as each record's tests on radicals show. Each cell has one k-point. For the same spin density a coupling goes as 1/S. Against measured couplings, HSE06's median error in size was 7% for nuclei other than transition-metal guests' own, which passed our check, and 39% for those, which missed it: d³ and d⁵ ions were too small, and the d⁷ and d⁸ ions of Co, Ni and Cu too large."], "members": [{"member": "C_Al, S = 1/2", "HSE06": -257.0, "DD-PBE0": -279.0, "r²SCAN": -256.0, "PBEsol": -173.0}, {"member": "Cl_O, S = 1/2", "HSE06": -263.0, "DD-PBE0": -281.0, "r²SCAN": -269.0, "PBEsol": -179.0}, {"member": "La_Al, S = 1", "HSE06": -124.0, "DD-PBE0": -133.0, "r²SCAN": -126.0, "PBEsol": -87.1}, {"member": "Mg_Al, S = 3/2", "HSE06": -92.5, "DD-PBE0": -99.1, "r²SCAN": -94.5, "PBEsol": -62.2}, {"member": "O_i, S = 1", "HSE06": -135.0, "DD-PBE0": -143.0, "r²SCAN": -142.0, "PBEsol": -98.1}, {"member": "Y_Al, S = 1", "HSE06": -132.0, "DD-PBE0": -142.0, "r²SCAN": -133.0, "PBEsol": -87.3}, {"member": "Zn_Al, S = 3/2", "note": "another state is close", "HSE06": -92.8, "DD-PBE0": -99.6, "r²SCAN": -92.3, "PBEsol": -60.8}], "agreement": {"margin": 1.0, "all methods": {"on_each_member's_sign": {"agree": 7, "disagree": 0}, "on_each_pair's_order": {"agree": 18, "disagree": 0, "too_close_to_tell": 3}}, "DD-PBE0 against HSE06": {"on_each_member's_sign": {"agree": 7, "disagree": 0}, "on_each_pair's_order": {"agree": 19, "disagree": 0, "too_close_to_tell": 2}, "mean_difference": -11.5, "mean_absolute_difference_as_percent_of_the_mean_size": 7.3, "mean_absolute_difference_in_changes_between_members_as_percent_of_their_mean_size": 8.3}, "r²SCAN against HSE06": {"on_each_member's_sign": {"agree": 7, "disagree": 0}, "on_each_pair's_order": {"agree": 20, "disagree": 0, "too_close_to_tell": 1}, "mean_difference": -2.36, "mean_absolute_difference_as_percent_of_the_mean_size": 1.8, "mean_absolute_difference_in_changes_between_members_as_percent_of_their_mean_size": 4.5}, "PBEsol against HSE06": {"on_each_member's_sign": {"agree": 7, "disagree": 0}, "on_each_pair's_order": {"agree": 19, "disagree": 0, "too_close_to_tell": 2}, "mean_difference": 49.8, "mean_absolute_difference_as_percent_of_the_mean_size": 31.8, "mean_absolute_difference_in_changes_between_members_as_percent_of_their_mean_size": 32.1}}}]}